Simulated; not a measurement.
{"series": "Thermal ALD on CoSi₂(111) with SiH4", "what_changes": "the metal's precursor", "about": "These values are gathered from the members' own records, and the series may have further members that aren't given here. A pair of members is compared in the methods that have both. The methods disagree on it if two put it in opposite orders, each by more than any stated margin, and it's otherwise too close to tell if one is within that margin. Signs are counted likewise. A percentage is null where the mean size is within the margin. Agreement between methods doesn't show that they're right.", "quantities": [{"quantity": "the lowest temperature at which the film grows, limited or not, in K", "methods_and_checks": ["Our own mean-field simulations of thermal ALD on one face of the film, every 25 °C from 50 to 650 °C, with rate constants from plane-wave DFT: rev-vdW-DF2's structures and vibrations, and each functional's single points. Doses are 10 Pa of the precursor for 2 s and 100 Pa of each co-reactant for 10 s. optB88-vdW is close kin to rev-vdW-DF2, and RPBE has no dispersion, which can give a molecule a false barrier to landing. The model has only the film's own surface and buries free carbon only where a quantity says so, so it can miss the decomposition that ends a real window. It assumes that by-products never return, so that an uphill cycle can run, that a dose of Si or B limits itself, and that just one layer of a compound film can react in a cycle, and mixes freely. It also assumes that H and a co-reactant's own species don't crowd the precursor's, though in DFT's layers they do. Many windows rest on that, so a note gives rev-vdW-DF2's value with shared crowding where it differs. Each cycle has its own list of steps, whose choice can change a carbon-bearing precursor's growth hundreds of times, and decide whether there is any. A full layer can jam, since a step's products need their whole size in it, which can give a false lack of growth. Growth can be very sensitive to those sizes: making one residue 7% smaller cut one cycle's a hundredfold, and giving fragments that differ only in H their own sizes, in place of one, moved some onsets by over 200 K, in several functionals alike. Growth counts as the film's where it's near its composition, the precursor doesn't go on depositing with its residues, and no one foreign solid stays favoured, with over one atom a nm² of its foreign elements on the face, through all the doses (in unlimited growth, the precursor's) of the last cycle, or of most of the last ones where they swing. One usually is after some dose, so a real film may be impure. Growth doesn't count as self-limited where a longer dose of the precursor, or of a co-reactant with Al or Zn, was found to raise the deposit steeply, to several layers. All four functionals put every checked deposition from a halide, a carbonyl or RuO4 too far uphill, by about half of its enthalpy's mean size, so a lack of growth, or etching, may be false even where they agree. This model missed our pass mark against published processes (70% of each outcome right, and temperatures within 50 K, better than guessing their median and 75% in order). So did an earlier version, whose cases guided its changes. It ran at its own doses, on flat faces, and is fitted to no case, but wasn't built blind to any. Growth counted, self-limited or not, at any temperature that the paper tried, unless one foreign solid stayed favoured. The figures are rev-vdW-DF2's. Its new cases are too few for a pass. Of 6 processes that grew the metal, it grew it in 3, but all of those are just old cases with one more dose. In 6 that grew an oxide or a nitride, it grew no metal, but nothing else either. For 7 precursors, its temperatures of decomposition were a mean 219 K from the published ones (42% of the absolute temperature; +162 K with its sign), or 120 K (23%; +40 K) if their carbon can become graphite, against 85 K for guessing their median. Many of the published ones are only upper bounds, and one is disputed. On the old cases, which are no test of the changes, it grew the metal in 19 of the 24 that did (RPBE in 4, and rev-vdW-DF2 in 2 if every adsorbate crowds every other), and wrongly in 3 of the 11 that didn't. It was off by 78 K (16%; +58 K) in 18 lowest reported temperatures of growth, against 47 K for guessing, and by 267 K (50%; +255 K) in 8 of decomposition, or 126 K (24%; +37 K) with graphite, against 86 K. Temperatures outside 50 to 650 °C count as those ends, and without graphite 9 of the 15 precursors didn't decompose below 650 °C. Most of the processes that grew the metal burn the ligands of Ru, Rh or Ir, and none confirms the model's growth from a chloride, or of a silicide or an aluminide. The model also missed our pass mark on published processes for Co, Cu, Ni, Pt, W and four nitrides, with no silicide or aluminide among them. They were listed beforehand, but the model was then changed after runs on closely related cycles, and a few weren't calculated. In rev-vdW-DF2 it grew the metal in 13 of 15 that did (7 if every adsorbate crowds every other, and 4 in RPBE), though two of those were only a Cu precursor's own decomposition. The count stayed at 13 until more of nitrogen's steps were added, which made it 14, but that came after these results had been seen, so the gain is no test. It grew the metal in just 2 of 12 more that had been set aside as poorer tests. It grew a conducting nitride in 2 of 10 that did, and only from 450 °C. Of 28 that gave an oxide, another nitride or nothing, it wrongly grew the conductor in 11 (4 with that crowding), and nothing in 14. With O₂ or O₃ as the only co-reactant, all 12 processes of Co, Cu, Ni and W really gave oxides, but it gave the metal in 7. It was off by a mean 122 K (23% of the absolute temperature; +89 K with its sign) in 11 lowest reported temperatures of growth, most of all on the nitrides, against 79 K for guessing their median. In 11 temperatures of decomposition, many only bounds and none on Cu or Ni, it was off by 264 K (51%; +264 K), or 135 K (26%; +84 K) with graphite, against 66 K. Those figures count as 650 °C the 2 that didn't grow below that, and the 7 that didn't decompose (1 with graphite)."], "members": [{"member": "Co(CH2CHCH2)(CO)3", "note": "None up to 923 K in rev-vdW-DF2, r²SCAN+rVV10 and RPBE. The cycles already deposit from 373 K in rev-vdW-DF2 (solid SiC), 498 K in r²SCAN+rVV10 (solid C) and 398 K in optB88-vdW (solid SiC), and only the favouring of that solid keeps this from counting. How much of it would form wasn't calculated. Any metal from the precursor by itself grows at this compound face's rates, though it would soon cover the face, so such growth may be false. The precursor's carbon has no sink in the model's main runs, so any that stays shuts the face, and limits the growth by assumption. A lack of deposition by the precursor alone, or a window's upper end, is therefore no sign that it's stable. In the other limit, if its carbon can also become graphite with no barrier, which may be too easy, the precursor alone first goes on depositing at 250 °C in rev-vdW-DF2. Only bare C atoms and chains become graphite, so any other fragments can jam the face, and delay that by over 100 K. In rev-vdW-DF2 at 400 °C a dose converts or removes nearly all of the main solid in the one layer within reach, so with a deeper reach it might go on.", "optB88-vdW": 873.0}, {"member": "Co(CO)3(NO)", "note": "None up to 923 K in rev-vdW-DF2, r²SCAN+rVV10, optB88-vdW and RPBE. The precursor's carbon has no sink in the model's main runs, so any that stays shuts the face, and limits the growth by assumption. A lack of deposition by the precursor alone, or a window's upper end, is therefore no sign that it's stable. In the other limit, if its carbon can also become graphite with no barrier, which may be too easy, the precursor alone still stops up to 650 °C in rev-vdW-DF2. Other residues, or fragments that don't reach bare C, can still shut the face, so that is no sign of stability either. Near or below the simulated amounts of N* and O*, DFT's layers rebuild the face or react, so their saturation is unsure, and a real face may go on reacting."}, {"member": "Co(EtCp)2", "note": "None up to 923 K in rev-vdW-DF2, r²SCAN+rVV10, optB88-vdW and RPBE. The cycles already deposit from 698 K in rev-vdW-DF2 (solid C), 848 K in r²SCAN+rVV10 (solid C) and 873 K in optB88-vdW (solid C), and only the favouring of that solid keeps this from counting. How much of it would form wasn't calculated. Any metal from the precursor by itself grows at this compound face's rates, though it would soon cover the face, so such growth may be false. The precursor's carbon has no sink in the model's main runs, so any that stays shuts the face, and limits the growth by assumption. A lack of deposition by the precursor alone, or a window's upper end, is therefore no sign that it's stable. Only bare C atoms and chains become graphite, so any other fragments can jam the face, and delay that by over 100 K."}, {"member": "Co(Me-amd)2", "note": "With shared crowding, none. The cycles already deposit from 398 K in rev-vdW-DF2 (solid SiC), 448 K in optB88-vdW (solid C) and 548 K in RPBE (solid C), and only the favouring of that solid keeps this from counting. How much of it would form wasn't calculated. At 300 °C rev-vdW-DF2 favours solid C after Co(Me-amd)2, by 1.13 eV an atom. The model keeps such atoms on top, for another dose to remove, so a real film may be less pure, or that solid. Any metal from the precursor by itself grows at this compound face's rates, though it would soon cover the face, so such growth may be false. As the precursor lands, a ligand already lets go of much of its hold on the metal, so its binding includes that, and its first barriers aren't those of the whole molecule. Whether a search finds such a form is partly chance, and can make similar precursors' binding differ by over 2 eV. The precursor's carbon has no sink in the model's main runs, so any that stays shuts the face, and limits the growth by assumption. A lack of deposition by the precursor alone, or a window's upper end, is therefore no sign that it's stable. In the other limit, if its carbon can also become graphite with no barrier, which may be too easy, the precursor alone first goes on depositing at 250 °C in rev-vdW-DF2. Only bare C atoms and chains become graphite, so any other fragments can jam the face, and delay that by over 100 K. Each functional takes free Co(Me-amd)2 at its own lowest spin, with 1 unpaired electron in rev-vdW-DF2, but 3 in r²SCAN+rVV10. On the face they all began from rev-vdW-DF2's spin, so one that favours another may bind it too weakly, by up to several tenths of an eV. In rev-vdW-DF2 at 125 to 400 °C a dose converts or removes nearly all of the main solid in the one layer within reach, so with a deeper reach it might go on.", "rev-vdW-DF2": 548.0, "r²SCAN+rVV10": 423.0, "optB88-vdW": 573.0}, {"member": "Co(acac)2", "note": "None up to 923 K in rev-vdW-DF2, r²SCAN+rVV10, optB88-vdW and RPBE. The cycles already deposit from 748 K in rev-vdW-DF2 (solid SiO2), 873 K in r²SCAN+rVV10 (solid SiO2) and 798 K in optB88-vdW (solid SiO2), and only the favouring of that solid keeps this from counting. How much of it would form wasn't calculated. Any metal from the precursor by itself grows at this compound face's rates, though it would soon cover the face, so such growth may be false. The precursor's carbon has no sink in the model's main runs, so any that stays shuts the face, and limits the growth by assumption. A lack of deposition by the precursor alone, or a window's upper end, is therefore no sign that it's stable. In the other limit, if its carbon can also become graphite with no barrier, which may be too easy, the precursor alone still stops up to 650 °C in rev-vdW-DF2. Other residues, or fragments that don't reach bare C, can still shut the face, so that is no sign of stability either. Each functional takes free Co(acac)2 at its own lowest spin, with 1 unpaired electron in rev-vdW-DF2, but 3 in r²SCAN+rVV10. On the face they all began from rev-vdW-DF2's spin, so one that favours another may bind it too weakly, by up to several tenths of an eV. Near or below the simulated amounts of O*, DFT's layers rebuild the face or react, so their saturation is unsure, and a real face may go on reacting."}, {"member": "Co(acac)3", "note": "None up to 923 K in rev-vdW-DF2, r²SCAN+rVV10 and RPBE. The cycles already deposit from 798 K in optB88-vdW (solid SiO2), and only the favouring of that solid keeps this from counting. How much of it would form wasn't calculated. Any metal from the precursor by itself grows at this compound face's rates, though it would soon cover the face, so such growth may be false. The precursor's carbon has no sink in the model's main runs, so any that stays shuts the face, and limits the growth by assumption. A lack of deposition by the precursor alone, or a window's upper end, is therefore no sign that it's stable. In the other limit, if its carbon can also become graphite with no barrier, which may be too easy, the precursor alone still stops up to 650 °C in rev-vdW-DF2. Other residues, or fragments that don't reach bare C, can still shut the face, so that is no sign of stability either.", "optB88-vdW": 923.0}, {"member": "Co(iPr-amd)2", "note": "None up to 923 K in rev-vdW-DF2, r²SCAN+rVV10, optB88-vdW and RPBE. How much of it would form wasn't calculated. Any metal from the precursor by itself grows at this compound face's rates, though it would soon cover the face, so such growth may be false. As the precursor lands, a ligand already lets go of much of its hold on the metal, so its binding includes that, and its first barriers aren't those of the whole molecule. Whether a search finds such a form is partly chance, and can make similar precursors' binding differ by over 2 eV. The precursor's carbon has no sink in the model's main runs, so any that stays shuts the face, and limits the growth by assumption. A lack of deposition by the precursor alone, or a window's upper end, is therefore no sign that it's stable. In the other limit, if its carbon can also become graphite with no barrier, which may be too easy, the precursor alone first goes on depositing at 250 °C in rev-vdW-DF2. Only bare C atoms and chains become graphite, so any other fragments can jam the face, and delay that by over 100 K. Each functional takes free Co(iPr-amd)2 at its own lowest spin, with 1 unpaired electron in rev-vdW-DF2, but 3 in r²SCAN+rVV10 and 3 in RPBE. On the face they all began from rev-vdW-DF2's spin, so one that favours another may bind it too weakly, by up to several tenths of an eV. Only thresholds tell the two apart, so it may still rise in step with the dose. Near or below the simulated amounts of N*, DFT's layers rebuild the face or react, so their saturation is unsure, and a real face may go on reacting."}, {"member": "Co(iPr-dad)2", "note": "None up to 923 K in rev-vdW-DF2, r²SCAN+rVV10, optB88-vdW and RPBE. The cycles already deposit from 823 K in optB88-vdW (solid Si3N4), and only the favouring of that solid keeps this from counting. How much of it would form wasn't calculated. Any metal from the precursor by itself grows at this compound face's rates, though it would soon cover the face, so such growth may be false. The precursor's carbon has no sink in the model's main runs, so any that stays shuts the face, and limits the growth by assumption. A lack of deposition by the precursor alone, or a window's upper end, is therefore no sign that it's stable. In the other limit, if its carbon can also become graphite with no barrier, which may be too easy, the precursor alone still stops up to 650 °C in rev-vdW-DF2. Other residues, or fragments that don't reach bare C, can still shut the face, so that is no sign of stability either."}, {"member": "Co(tmeda)Cl2", "note": "With shared crowding, 398 K. Any metal from the precursor by itself grows at this compound face's rates, though it would soon cover the face, so such growth may be false. As the precursor lands, a ligand already lets go of much of its hold on the metal, so its binding includes that, and its first barriers aren't those of the whole molecule. Whether a search finds such a form is partly chance, and can make similar precursors' binding differ by over 2 eV. The precursor's carbon has no sink in the model's main runs, so any that stays shuts the face, and limits the growth by assumption. A lack of deposition by the precursor alone, or a window's upper end, is therefore no sign that it's stable. In the other limit, if its carbon can also become graphite with no barrier, which may be too easy, the precursor alone first goes on depositing at 450 °C in rev-vdW-DF2. Only bare C atoms and chains become graphite, so any other fragments can jam the face, and delay that by over 100 K. In rev-vdW-DF2 at 150 to 400 °C a dose converts or removes nearly all of the main solid in the one layer within reach, so with a deeper reach it might go on. Near or below the simulated amounts of Cl*, DFT's layers rebuild the face or react, so their saturation is unsure, and a real face may go on reacting.", "rev-vdW-DF2": 348.0, "r²SCAN+rVV10": 423.0, "optB88-vdW": 373.0, "RPBE": 473.0}, {"member": "Co2(CO)8", "note": "None up to 923 K in rev-vdW-DF2, r²SCAN+rVV10 and optB88-vdW. The cycles already deposit from 523 K in rev-vdW-DF2 (solid SiC), 448 K in r²SCAN+rVV10 (solid SiC) and 523 K in optB88-vdW (solid SiC), and only the favouring of that solid keeps this from counting. How much of it would form wasn't calculated. Any metal from the precursor by itself grows at this compound face's rates, though it would soon cover the face, so such growth may be false. The precursor's carbon has no sink in the model's main runs, so any that stays shuts the face, and limits the growth by assumption. A lack of deposition by the precursor alone, or a window's upper end, is therefore no sign that it's stable. Only bare C atoms and chains become graphite, so any other fragments can jam the face, and delay that by over 100 K. In rev-vdW-DF2 at 375 °C a dose converts or removes nearly all of the main solid in the one layer within reach, so with a deeper reach it might go on.", "RPBE": 548.0}, {"member": "CoCl2", "note": "With shared crowding, 448 K. At 200 °C rev-vdW-DF2 favours solid CoCl2 after CoCl2, by 0.10 eV an atom. The model keeps such atoms on top, for another dose to remove, so a real film may be less pure, or that solid. For this halide the functionals may err downhill. rev-vdW-DF2's enthalpy of 1/2 [CoCl2]2(g) → Co(s) + Cl2(g) at 25 °C is 0.99 eV, 40% under ωB97M-V's 1.66 (which uses the metal's measured sublimation), and optB88-vdW's is near it. So their growth, above all by the precursor alone, may be false or begin too cold. Any metal from the precursor by itself grows at this compound face's rates, though it would soon cover the face, so such growth may be false. The model doesn't let it, so any growth there may be false. Growth counts as self-limited at 400 to 450 and 650 °C in r²SCAN+rVV10, though it's unlimited at a lower temperature. Only thresholds tell the two apart, so it may still rise in step with the dose. At 100 °C in RPBE the cycles don't settle, but swing, and their mean is given. Such swings need the model's uniform layer, and may not be real. In rev-vdW-DF2 at 125 to 400 °C a dose converts or removes nearly all of the main solid in the one layer within reach, so with a deeper reach it might go on. Near or below the simulated amounts of Cl*, DFT's layers rebuild the face or react, so their saturation is unsure, and a real face may go on reacting.", "rev-vdW-DF2": 398.0, "r²SCAN+rVV10": 373.0, "optB88-vdW": 398.0, "RPBE": 498.0}, {"member": "CoCp(CO)2", "note": "None up to 923 K in rev-vdW-DF2, r²SCAN+rVV10, optB88-vdW and RPBE. How much of it would form wasn't calculated. Any metal from the precursor by itself grows at this compound face's rates, though it would soon cover the face, so such growth may be false. The precursor's carbon has no sink in the model's main runs, so any that stays shuts the face, and limits the growth by assumption. A lack of deposition by the precursor alone, or a window's upper end, is therefore no sign that it's stable. In the other limit, if its carbon can also become graphite with no barrier, which may be too easy, the precursor alone first goes on depositing at 375 °C in rev-vdW-DF2. Only bare C atoms and chains become graphite, so any other fragments can jam the face, and delay that by over 100 K."}, {"member": "CoH(PF3)4", "note": "None up to 923 K in r²SCAN+rVV10 and RPBE. With shared crowding, none. Any metal from the precursor by itself grows at this compound face's rates, though it would soon cover the face, so such growth may be false. Growth counts as self-limited at 425 to 600 °C in optB88-vdW, though it's unlimited at a lower temperature. Only thresholds tell the two apart, so it may still rise in step with the dose.", "rev-vdW-DF2": 798.0, "optB88-vdW": 573.0}]}, {"quantity": "the lowest temperature at which the precursor by itself goes on depositing its metal, or a carbide, nitride, oxide or phosphide of it, in K", "methods_and_checks": ["Our own mean-field simulations of thermal ALD on one face of the film, every 25 °C from 50 to 650 °C, with rate constants from plane-wave DFT: rev-vdW-DF2's structures and vibrations, and each functional's single points. Doses are 10 Pa of the precursor for 2 s and 100 Pa of each co-reactant for 10 s. optB88-vdW is close kin to rev-vdW-DF2, and RPBE has no dispersion, which can give a molecule a false barrier to landing. The model has only the film's own surface and buries free carbon only where a quantity says so, so it can miss the decomposition that ends a real window. It assumes that by-products never return, so that an uphill cycle can run, that a dose of Si or B limits itself, and that just one layer of a compound film can react in a cycle, and mixes freely. It also assumes that H and a co-reactant's own species don't crowd the precursor's, though in DFT's layers they do. Many windows rest on that, so a note gives rev-vdW-DF2's value with shared crowding where it differs. Each cycle has its own list of steps, whose choice can change a carbon-bearing precursor's growth hundreds of times, and decide whether there is any. A full layer can jam, since a step's products need their whole size in it, which can give a false lack of growth. Growth can be very sensitive to those sizes: making one residue 7% smaller cut one cycle's a hundredfold, and giving fragments that differ only in H their own sizes, in place of one, moved some onsets by over 200 K, in several functionals alike. Growth counts as the film's where it's near its composition, the precursor doesn't go on depositing with its residues, and no one foreign solid stays favoured, with over one atom a nm² of its foreign elements on the face, through all the doses (in unlimited growth, the precursor's) of the last cycle, or of most of the last ones where they swing. One usually is after some dose, so a real film may be impure. Growth doesn't count as self-limited where a longer dose of the precursor, or of a co-reactant with Al or Zn, was found to raise the deposit steeply, to several layers. All four functionals put every checked deposition from a halide, a carbonyl or RuO4 too far uphill, by about half of its enthalpy's mean size, so a lack of growth, or etching, may be false even where they agree. This model missed our pass mark against published processes (70% of each outcome right, and temperatures within 50 K, better than guessing their median and 75% in order). So did an earlier version, whose cases guided its changes. It ran at its own doses, on flat faces, and is fitted to no case, but wasn't built blind to any. Growth counted, self-limited or not, at any temperature that the paper tried, unless one foreign solid stayed favoured. The figures are rev-vdW-DF2's. Its new cases are too few for a pass. Of 6 processes that grew the metal, it grew it in 3, but all of those are just old cases with one more dose. In 6 that grew an oxide or a nitride, it grew no metal, but nothing else either. For 7 precursors, its temperatures of decomposition were a mean 219 K from the published ones (42% of the absolute temperature; +162 K with its sign), or 120 K (23%; +40 K) if their carbon can become graphite, against 85 K for guessing their median. Many of the published ones are only upper bounds, and one is disputed. On the old cases, which are no test of the changes, it grew the metal in 19 of the 24 that did (RPBE in 4, and rev-vdW-DF2 in 2 if every adsorbate crowds every other), and wrongly in 3 of the 11 that didn't. It was off by 78 K (16%; +58 K) in 18 lowest reported temperatures of growth, against 47 K for guessing, and by 267 K (50%; +255 K) in 8 of decomposition, or 126 K (24%; +37 K) with graphite, against 86 K. Temperatures outside 50 to 650 °C count as those ends, and without graphite 9 of the 15 precursors didn't decompose below 650 °C. Most of the processes that grew the metal burn the ligands of Ru, Rh or Ir, and none confirms the model's growth from a chloride, or of a silicide or an aluminide. The model also missed our pass mark on published processes for Co, Cu, Ni, Pt, W and four nitrides, with no silicide or aluminide among them. They were listed beforehand, but the model was then changed after runs on closely related cycles, and a few weren't calculated. In rev-vdW-DF2 it grew the metal in 13 of 15 that did (7 if every adsorbate crowds every other, and 4 in RPBE), though two of those were only a Cu precursor's own decomposition. The count stayed at 13 until more of nitrogen's steps were added, which made it 14, but that came after these results had been seen, so the gain is no test. It grew the metal in just 2 of 12 more that had been set aside as poorer tests. It grew a conducting nitride in 2 of 10 that did, and only from 450 °C. Of 28 that gave an oxide, another nitride or nothing, it wrongly grew the conductor in 11 (4 with that crowding), and nothing in 14. With O₂ or O₃ as the only co-reactant, all 12 processes of Co, Cu, Ni and W really gave oxides, but it gave the metal in 7. It was off by a mean 122 K (23% of the absolute temperature; +89 K with its sign) in 11 lowest reported temperatures of growth, most of all on the nitrides, against 79 K for guessing their median. In 11 temperatures of decomposition, many only bounds and none on Cu or Ni, it was off by 264 K (51%; +264 K), or 135 K (26%; +84 K) with graphite, against 66 K. Those figures count as 650 °C the 2 that didn't grow below that, and the 7 that didn't decompose (1 with graphite)."], "members": [{"member": "Co(CH2CHCH2)(CO)3", "note": "No temperature can be given in RPBE. With shared crowding, 548 K. Any metal from the precursor by itself grows at this compound face's rates, though it would soon cover the face, so such growth may be false. The precursor's carbon has no sink in the model's main runs, so any that stays shuts the face, and limits the growth by assumption. A lack of deposition by the precursor alone, or a window's upper end, is therefore no sign that it's stable. In the other limit, if its carbon can also become graphite with no barrier, which may be too easy, the precursor alone first goes on depositing at 250 °C in rev-vdW-DF2. Only bare C atoms and chains become graphite, so any other fragments can jam the face, and delay that by over 100 K.", "rev-vdW-DF2": 523.0, "r²SCAN+rVV10": 498.0, "optB88-vdW": 573.0}, {"member": "Co(CO)3(NO)", "note": "No temperature can be given in rev-vdW-DF2, r²SCAN+rVV10, optB88-vdW and RPBE. The precursor's carbon has no sink in the model's main runs, so any that stays shuts the face, and limits the growth by assumption. A lack of deposition by the precursor alone, or a window's upper end, is therefore no sign that it's stable. In the other limit, if its carbon can also become graphite with no barrier, which may be too easy, the precursor alone still stops up to 650 °C in rev-vdW-DF2. Other residues, or fragments that don't reach bare C, can still shut the face, so that is no sign of stability either. Near or below the simulated amounts of N* and O*, DFT's layers rebuild the face or react, so their saturation is unsure, and a real face may go on reacting."}, {"member": "Co(EtCp)2", "note": "No temperature can be given in RPBE. With shared crowding, 698 K. Any metal from the precursor by itself grows at this compound face's rates, though it would soon cover the face, so such growth may be false. The precursor's carbon has no sink in the model's main runs, so any that stays shuts the face, and limits the growth by assumption. A lack of deposition by the precursor alone, or a window's upper end, is therefore no sign that it's stable. Only bare C atoms and chains become graphite, so any other fragments can jam the face, and delay that by over 100 K.", "r²SCAN+rVV10": 873.0, "optB88-vdW": 648.0}, {"member": "Co(Me-amd)2", "note": "With shared crowding, 573 K. Any metal from the precursor by itself grows at this compound face's rates, though it would soon cover the face, so such growth may be false. As the precursor lands, a ligand already lets go of much of its hold on the metal, so its binding includes that, and its first barriers aren't those of the whole molecule. Whether a search finds such a form is partly chance, and can make similar precursors' binding differ by over 2 eV. The precursor's carbon has no sink in the model's main runs, so any that stays shuts the face, and limits the growth by assumption. A lack of deposition by the precursor alone, or a window's upper end, is therefore no sign that it's stable. In the other limit, if its carbon can also become graphite with no barrier, which may be too easy, the precursor alone first goes on depositing at 250 °C in rev-vdW-DF2. Only bare C atoms and chains become graphite, so any other fragments can jam the face, and delay that by over 100 K. Each functional takes free Co(Me-amd)2 at its own lowest spin, with 1 unpaired electron in rev-vdW-DF2, but 3 in r²SCAN+rVV10. On the face they all began from rev-vdW-DF2's spin, so one that favours another may bind it too weakly, by up to several tenths of an eV.", "rev-vdW-DF2": 523.0, "r²SCAN+rVV10": 448.0, "optB88-vdW": 548.0, "RPBE": 748.0}, {"member": "Co(acac)2", "note": "No temperature can be given in RPBE. With shared crowding, 773 K. Any metal from the precursor by itself grows at this compound face's rates, though it would soon cover the face, so such growth may be false. The precursor's carbon has no sink in the model's main runs, so any that stays shuts the face, and limits the growth by assumption. A lack of deposition by the precursor alone, or a window's upper end, is therefore no sign that it's stable. In the other limit, if its carbon can also become graphite with no barrier, which may be too easy, the precursor alone still stops up to 650 °C in rev-vdW-DF2. Other residues, or fragments that don't reach bare C, can still shut the face, so that is no sign of stability either. Each functional takes free Co(acac)2 at its own lowest spin, with 1 unpaired electron in rev-vdW-DF2, but 3 in r²SCAN+rVV10. On the face they all began from rev-vdW-DF2's spin, so one that favours another may bind it too weakly, by up to several tenths of an eV. Near or below the simulated amounts of O*, DFT's layers rebuild the face or react, so their saturation is unsure, and a real face may go on reacting.", "rev-vdW-DF2": 748.0, "r²SCAN+rVV10": 823.0, "optB88-vdW": 798.0}, {"member": "Co(acac)3", "note": "No temperature can be given in rev-vdW-DF2, r²SCAN+rVV10 and RPBE. Any metal from the precursor by itself grows at this compound face's rates, though it would soon cover the face, so such growth may be false. The precursor's carbon has no sink in the model's main runs, so any that stays shuts the face, and limits the growth by assumption. A lack of deposition by the precursor alone, or a window's upper end, is therefore no sign that it's stable. In the other limit, if its carbon can also become graphite with no barrier, which may be too easy, the precursor alone still stops up to 650 °C in rev-vdW-DF2. Other residues, or fragments that don't reach bare C, can still shut the face, so that is no sign of stability either.", "optB88-vdW": 798.0}, {"member": "Co(iPr-amd)2", "note": "No temperature can be given in RPBE. Any metal from the precursor by itself grows at this compound face's rates, though it would soon cover the face, so such growth may be false. As the precursor lands, a ligand already lets go of much of its hold on the metal, so its binding includes that, and its first barriers aren't those of the whole molecule. Whether a search finds such a form is partly chance, and can make similar precursors' binding differ by over 2 eV. The precursor's carbon has no sink in the model's main runs, so any that stays shuts the face, and limits the growth by assumption. A lack of deposition by the precursor alone, or a window's upper end, is therefore no sign that it's stable. In the other limit, if its carbon can also become graphite with no barrier, which may be too easy, the precursor alone first goes on depositing at 250 °C in rev-vdW-DF2. Only bare C atoms and chains become graphite, so any other fragments can jam the face, and delay that by over 100 K. Each functional takes free Co(iPr-amd)2 at its own lowest spin, with 1 unpaired electron in rev-vdW-DF2, but 3 in r²SCAN+rVV10 and 3 in RPBE. On the face they all began from rev-vdW-DF2's spin, so one that favours another may bind it too weakly, by up to several tenths of an eV. Near or below the simulated amounts of N*, DFT's layers rebuild the face or react, so their saturation is unsure, and a real face may go on reacting.", "rev-vdW-DF2": 523.0, "optB88-vdW": 548.0}, {"member": "Co(iPr-dad)2", "note": "No temperature can be given in rev-vdW-DF2, r²SCAN+rVV10 and RPBE. Any metal from the precursor by itself grows at this compound face's rates, though it would soon cover the face, so such growth may be false. The precursor's carbon has no sink in the model's main runs, so any that stays shuts the face, and limits the growth by assumption. A lack of deposition by the precursor alone, or a window's upper end, is therefore no sign that it's stable. In the other limit, if its carbon can also become graphite with no barrier, which may be too easy, the precursor alone still stops up to 650 °C in rev-vdW-DF2. Other residues, or fragments that don't reach bare C, can still shut the face, so that is no sign of stability either.", "optB88-vdW": 848.0}, {"member": "Co(tmeda)Cl2", "note": "No temperature can be given in rev-vdW-DF2, optB88-vdW and RPBE. With shared crowding, 773 K. Any metal from the precursor by itself grows at this compound face's rates, though it would soon cover the face, so such growth may be false. As the precursor lands, a ligand already lets go of much of its hold on the metal, so its binding includes that, and its first barriers aren't those of the whole molecule. Whether a search finds such a form is partly chance, and can make similar precursors' binding differ by over 2 eV. The precursor's carbon has no sink in the model's main runs, so any that stays shuts the face, and limits the growth by assumption. A lack of deposition by the precursor alone, or a window's upper end, is therefore no sign that it's stable. In the other limit, if its carbon can also become graphite with no barrier, which may be too easy, the precursor alone first goes on depositing at 450 °C in rev-vdW-DF2. Only bare C atoms and chains become graphite, so any other fragments can jam the face, and delay that by over 100 K. Near or below the simulated amounts of Cl*, DFT's layers rebuild the face or react, so their saturation is unsure, and a real face may go on reacting.", "r²SCAN+rVV10": 748.0}, {"member": "Co2(CO)8", "note": "Any metal from the precursor by itself grows at this compound face's rates, though it would soon cover the face, so such growth may be false. The precursor's carbon has no sink in the model's main runs, so any that stays shuts the face, and limits the growth by assumption. A lack of deposition by the precursor alone, or a window's upper end, is therefore no sign that it's stable. Only bare C atoms and chains become graphite, so any other fragments can jam the face, and delay that by over 100 K.", "rev-vdW-DF2": 548.0, "r²SCAN+rVV10": 473.0, "optB88-vdW": 548.0, "RPBE": 548.0}, {"member": "CoCl2", "note": "None up to 923 K in r²SCAN+rVV10 and RPBE. For this halide the functionals may err downhill. rev-vdW-DF2's enthalpy of 1/2 [CoCl2]2(g) → Co(s) + Cl2(g) at 25 °C is 0.99 eV, 40% under ωB97M-V's 1.66 (which uses the metal's measured sublimation), and optB88-vdW's is near it. So their growth, above all by the precursor alone, may be false or begin too cold. Any metal from the precursor by itself grows at this compound face's rates, though it would soon cover the face, so such growth may be false. The model doesn't let it, so any growth there may be false. Near or below the simulated amounts of Cl*, DFT's layers rebuild the face or react, so their saturation is unsure, and a real face may go on reacting.", "rev-vdW-DF2": 523.0}, {"member": "CoCp(CO)2", "note": "No temperature can be given in RPBE. Any metal from the precursor by itself grows at this compound face's rates, though it would soon cover the face, so such growth may be false. The precursor's carbon has no sink in the model's main runs, so any that stays shuts the face, and limits the growth by assumption. A lack of deposition by the precursor alone, or a window's upper end, is therefore no sign that it's stable. In the other limit, if its carbon can also become graphite with no barrier, which may be too easy, the precursor alone first goes on depositing at 375 °C in rev-vdW-DF2. Only bare C atoms and chains become graphite, so any other fragments can jam the face, and delay that by over 100 K.", "rev-vdW-DF2": 823.0, "r²SCAN+rVV10": 798.0, "optB88-vdW": 848.0}, {"member": "CoH(PF3)4", "note": "None up to 923 K in r²SCAN+rVV10 and RPBE. With shared crowding, none. Any metal from the precursor by itself grows at this compound face's rates, though it would soon cover the face, so such growth may be false.", "rev-vdW-DF2": 873.0}]}, {"quantity": "the lowest temperature at which one dose of the precursor by itself leaves a C atom a nm² in broken ligands, in K", "methods_and_checks": ["Our own mean-field simulations of thermal ALD on one face of the film, every 25 °C from 50 to 650 °C, with rate constants from plane-wave DFT: rev-vdW-DF2's structures and vibrations, and each functional's single points. Doses are 10 Pa of the precursor for 2 s and 100 Pa of each co-reactant for 10 s. optB88-vdW is close kin to rev-vdW-DF2, and RPBE has no dispersion, which can give a molecule a false barrier to landing. The model has only the film's own surface and buries free carbon only where a quantity says so, so it can miss the decomposition that ends a real window. It assumes that by-products never return, so that an uphill cycle can run, that a dose of Si or B limits itself, and that just one layer of a compound film can react in a cycle, and mixes freely. It also assumes that H and a co-reactant's own species don't crowd the precursor's, though in DFT's layers they do. Many windows rest on that, so a note gives rev-vdW-DF2's value with shared crowding where it differs. Each cycle has its own list of steps, whose choice can change a carbon-bearing precursor's growth hundreds of times, and decide whether there is any. A full layer can jam, since a step's products need their whole size in it, which can give a false lack of growth. Growth can be very sensitive to those sizes: making one residue 7% smaller cut one cycle's a hundredfold, and giving fragments that differ only in H their own sizes, in place of one, moved some onsets by over 200 K, in several functionals alike. Growth counts as the film's where it's near its composition, the precursor doesn't go on depositing with its residues, and no one foreign solid stays favoured, with over one atom a nm² of its foreign elements on the face, through all the doses (in unlimited growth, the precursor's) of the last cycle, or of most of the last ones where they swing. One usually is after some dose, so a real film may be impure. Growth doesn't count as self-limited where a longer dose of the precursor, or of a co-reactant with Al or Zn, was found to raise the deposit steeply, to several layers. All four functionals put every checked deposition from a halide, a carbonyl or RuO4 too far uphill, by about half of its enthalpy's mean size, so a lack of growth, or etching, may be false even where they agree. This model missed our pass mark against published processes (70% of each outcome right, and temperatures within 50 K, better than guessing their median and 75% in order). So did an earlier version, whose cases guided its changes. It ran at its own doses, on flat faces, and is fitted to no case, but wasn't built blind to any. Growth counted, self-limited or not, at any temperature that the paper tried, unless one foreign solid stayed favoured. The figures are rev-vdW-DF2's. Its new cases are too few for a pass. Of 6 processes that grew the metal, it grew it in 3, but all of those are just old cases with one more dose. In 6 that grew an oxide or a nitride, it grew no metal, but nothing else either. For 7 precursors, its temperatures of decomposition were a mean 219 K from the published ones (42% of the absolute temperature; +162 K with its sign), or 120 K (23%; +40 K) if their carbon can become graphite, against 85 K for guessing their median. Many of the published ones are only upper bounds, and one is disputed. On the old cases, which are no test of the changes, it grew the metal in 19 of the 24 that did (RPBE in 4, and rev-vdW-DF2 in 2 if every adsorbate crowds every other), and wrongly in 3 of the 11 that didn't. It was off by 78 K (16%; +58 K) in 18 lowest reported temperatures of growth, against 47 K for guessing, and by 267 K (50%; +255 K) in 8 of decomposition, or 126 K (24%; +37 K) with graphite, against 86 K. Temperatures outside 50 to 650 °C count as those ends, and without graphite 9 of the 15 precursors didn't decompose below 650 °C. Most of the processes that grew the metal burn the ligands of Ru, Rh or Ir, and none confirms the model's growth from a chloride, or of a silicide or an aluminide. The model also missed our pass mark on published processes for Co, Cu, Ni, Pt, W and four nitrides, with no silicide or aluminide among them. They were listed beforehand, but the model was then changed after runs on closely related cycles, and a few weren't calculated. In rev-vdW-DF2 it grew the metal in 13 of 15 that did (7 if every adsorbate crowds every other, and 4 in RPBE), though two of those were only a Cu precursor's own decomposition. The count stayed at 13 until more of nitrogen's steps were added, which made it 14, but that came after these results had been seen, so the gain is no test. It grew the metal in just 2 of 12 more that had been set aside as poorer tests. It grew a conducting nitride in 2 of 10 that did, and only from 450 °C. Of 28 that gave an oxide, another nitride or nothing, it wrongly grew the conductor in 11 (4 with that crowding), and nothing in 14. With O₂ or O₃ as the only co-reactant, all 12 processes of Co, Cu, Ni and W really gave oxides, but it gave the metal in 7. It was off by a mean 122 K (23% of the absolute temperature; +89 K with its sign) in 11 lowest reported temperatures of growth, most of all on the nitrides, against 79 K for guessing their median. In 11 temperatures of decomposition, many only bounds and none on Cu or Ni, it was off by 264 K (51%; +264 K), or 135 K (26%; +84 K) with graphite, against 66 K. Those figures count as 650 °C the 2 that didn't grow below that, and the 7 that didn't decompose (1 with graphite)."], "members": [{"member": "Co(CH2CHCH2)(CO)3", "note": "None up to 923 K in RPBE. Perhaps lower in rev-vdW-DF2, r²SCAN+rVV10 and optB88-vdW. Any metal from the precursor by itself grows at this compound face's rates, though it would soon cover the face, so such growth may be false. The precursor's carbon has no sink in the model's main runs, so any that stays shuts the face, and limits the growth by assumption. A lack of deposition by the precursor alone, or a window's upper end, is therefore no sign that it's stable. In the other limit, if its carbon can also become graphite with no barrier, which may be too easy, the precursor alone first goes on depositing at 250 °C in rev-vdW-DF2. Only bare C atoms and chains become graphite, so any other fragments can jam the face, and delay that by over 100 K.", "rev-vdW-DF2": 323.0, "optB88-vdW": 323.0}, {"member": "Co(CO)3(NO)", "note": "None up to 923 K in rev-vdW-DF2, r²SCAN+rVV10, optB88-vdW and RPBE. The precursor's carbon has no sink in the model's main runs, so any that stays shuts the face, and limits the growth by assumption. A lack of deposition by the precursor alone, or a window's upper end, is therefore no sign that it's stable. In the other limit, if its carbon can also become graphite with no barrier, which may be too easy, the precursor alone still stops up to 650 °C in rev-vdW-DF2. Other residues, or fragments that don't reach bare C, can still shut the face, so that is no sign of stability either. Near or below the simulated amounts of N* and O*, DFT's layers rebuild the face or react, so their saturation is unsure, and a real face may go on reacting."}, {"member": "Co(EtCp)2", "note": "None up to 923 K in RPBE. Any metal from the precursor by itself grows at this compound face's rates, though it would soon cover the face, so such growth may be false. The precursor's carbon has no sink in the model's main runs, so any that stays shuts the face, and limits the growth by assumption. A lack of deposition by the precursor alone, or a window's upper end, is therefore no sign that it's stable. Only bare C atoms and chains become graphite, so any other fragments can jam the face, and delay that by over 100 K.", "rev-vdW-DF2": 398.0, "optB88-vdW": 423.0}, {"member": "Co(Me-amd)2", "note": "Perhaps lower in rev-vdW-DF2, r²SCAN+rVV10, optB88-vdW and RPBE. With shared crowding, 398 K. Any metal from the precursor by itself grows at this compound face's rates, though it would soon cover the face, so such growth may be false. As the precursor lands, a ligand already lets go of much of its hold on the metal, so its binding includes that, and its first barriers aren't those of the whole molecule. Whether a search finds such a form is partly chance, and can make similar precursors' binding differ by over 2 eV. The precursor's carbon has no sink in the model's main runs, so any that stays shuts the face, and limits the growth by assumption. A lack of deposition by the precursor alone, or a window's upper end, is therefore no sign that it's stable. In the other limit, if its carbon can also become graphite with no barrier, which may be too easy, the precursor alone first goes on depositing at 250 °C in rev-vdW-DF2. Only bare C atoms and chains become graphite, so any other fragments can jam the face, and delay that by over 100 K. Each functional takes free Co(Me-amd)2 at its own lowest spin, with 1 unpaired electron in rev-vdW-DF2, but 3 in r²SCAN+rVV10. On the face they all began from rev-vdW-DF2's spin, so one that favours another may bind it too weakly, by up to several tenths of an eV.", "rev-vdW-DF2": 323.0, "optB88-vdW": 323.0, "RPBE": 323.0}, {"member": "Co(acac)2", "note": "None up to 923 K in RPBE. Perhaps lower in rev-vdW-DF2, r²SCAN+rVV10 and optB88-vdW. Any metal from the precursor by itself grows at this compound face's rates, though it would soon cover the face, so such growth may be false. The precursor's carbon has no sink in the model's main runs, so any that stays shuts the face, and limits the growth by assumption. A lack of deposition by the precursor alone, or a window's upper end, is therefore no sign that it's stable. In the other limit, if its carbon can also become graphite with no barrier, which may be too easy, the precursor alone still stops up to 650 °C in rev-vdW-DF2. Other residues, or fragments that don't reach bare C, can still shut the face, so that is no sign of stability either. Each functional takes free Co(acac)2 at its own lowest spin, with 1 unpaired electron in rev-vdW-DF2, but 3 in r²SCAN+rVV10. On the face they all began from rev-vdW-DF2's spin, so one that favours another may bind it too weakly, by up to several tenths of an eV. Near or below the simulated amounts of O*, DFT's layers rebuild the face or react, so their saturation is unsure, and a real face may go on reacting.", "rev-vdW-DF2": 323.0, "optB88-vdW": 323.0}, {"member": "Co(acac)3", "note": "None up to 923 K in RPBE. Perhaps lower in rev-vdW-DF2, r²SCAN+rVV10 and optB88-vdW. Any metal from the precursor by itself grows at this compound face's rates, though it would soon cover the face, so such growth may be false. The precursor's carbon has no sink in the model's main runs, so any that stays shuts the face, and limits the growth by assumption. A lack of deposition by the precursor alone, or a window's upper end, is therefore no sign that it's stable. In the other limit, if its carbon can also become graphite with no barrier, which may be too easy, the precursor alone still stops up to 650 °C in rev-vdW-DF2. Other residues, or fragments that don't reach bare C, can still shut the face, so that is no sign of stability either.", "rev-vdW-DF2": 323.0, "optB88-vdW": 323.0}, {"member": "Co(iPr-amd)2", "note": "None up to 923 K in RPBE. Perhaps lower in rev-vdW-DF2, r²SCAN+rVV10 and optB88-vdW. Any metal from the precursor by itself grows at this compound face's rates, though it would soon cover the face, so such growth may be false. As the precursor lands, a ligand already lets go of much of its hold on the metal, so its binding includes that, and its first barriers aren't those of the whole molecule. Whether a search finds such a form is partly chance, and can make similar precursors' binding differ by over 2 eV. The precursor's carbon has no sink in the model's main runs, so any that stays shuts the face, and limits the growth by assumption. A lack of deposition by the precursor alone, or a window's upper end, is therefore no sign that it's stable. In the other limit, if its carbon can also become graphite with no barrier, which may be too easy, the precursor alone first goes on depositing at 250 °C in rev-vdW-DF2. Only bare C atoms and chains become graphite, so any other fragments can jam the face, and delay that by over 100 K. Each functional takes free Co(iPr-amd)2 at its own lowest spin, with 1 unpaired electron in rev-vdW-DF2, but 3 in r²SCAN+rVV10 and 3 in RPBE. On the face they all began from rev-vdW-DF2's spin, so one that favours another may bind it too weakly, by up to several tenths of an eV. Near or below the simulated amounts of N*, DFT's layers rebuild the face or react, so their saturation is unsure, and a real face may go on reacting.", "rev-vdW-DF2": 323.0, "optB88-vdW": 323.0}, {"member": "Co(iPr-dad)2", "note": "None up to 923 K in RPBE. Perhaps lower in rev-vdW-DF2, r²SCAN+rVV10 and optB88-vdW. Any metal from the precursor by itself grows at this compound face's rates, though it would soon cover the face, so such growth may be false. The precursor's carbon has no sink in the model's main runs, so any that stays shuts the face, and limits the growth by assumption. A lack of deposition by the precursor alone, or a window's upper end, is therefore no sign that it's stable. In the other limit, if its carbon can also become graphite with no barrier, which may be too easy, the precursor alone still stops up to 650 °C in rev-vdW-DF2. Other residues, or fragments that don't reach bare C, can still shut the face, so that is no sign of stability either.", "rev-vdW-DF2": 323.0, "optB88-vdW": 323.0}, {"member": "Co(tmeda)Cl2", "note": "None up to 923 K in r²SCAN+rVV10 and RPBE. With shared crowding, 773 K. Any metal from the precursor by itself grows at this compound face's rates, though it would soon cover the face, so such growth may be false. As the precursor lands, a ligand already lets go of much of its hold on the metal, so its binding includes that, and its first barriers aren't those of the whole molecule. Whether a search finds such a form is partly chance, and can make similar precursors' binding differ by over 2 eV. The precursor's carbon has no sink in the model's main runs, so any that stays shuts the face, and limits the growth by assumption. A lack of deposition by the precursor alone, or a window's upper end, is therefore no sign that it's stable. In the other limit, if its carbon can also become graphite with no barrier, which may be too easy, the precursor alone first goes on depositing at 450 °C in rev-vdW-DF2. Only bare C atoms and chains become graphite, so any other fragments can jam the face, and delay that by over 100 K. Near or below the simulated amounts of Cl*, DFT's layers rebuild the face or react, so their saturation is unsure, and a real face may go on reacting.", "rev-vdW-DF2": 748.0, "optB88-vdW": 823.0}, {"member": "Co2(CO)8", "note": "None up to 923 K in rev-vdW-DF2, r²SCAN+rVV10, optB88-vdW and RPBE. Any metal from the precursor by itself grows at this compound face's rates, though it would soon cover the face, so such growth may be false. The precursor's carbon has no sink in the model's main runs, so any that stays shuts the face, and limits the growth by assumption. A lack of deposition by the precursor alone, or a window's upper end, is therefore no sign that it's stable. Only bare C atoms and chains become graphite, so any other fragments can jam the face, and delay that by over 100 K."}, {"member": "CoCp(CO)2", "note": "None up to 923 K in RPBE. Perhaps lower in rev-vdW-DF2, r²SCAN+rVV10 and optB88-vdW. Any metal from the precursor by itself grows at this compound face's rates, though it would soon cover the face, so such growth may be false. The precursor's carbon has no sink in the model's main runs, so any that stays shuts the face, and limits the growth by assumption. A lack of deposition by the precursor alone, or a window's upper end, is therefore no sign that it's stable. In the other limit, if its carbon can also become graphite with no barrier, which may be too easy, the precursor alone first goes on depositing at 375 °C in rev-vdW-DF2. Only bare C atoms and chains become graphite, so any other fragments can jam the face, and delay that by over 100 K.", "rev-vdW-DF2": 323.0, "optB88-vdW": 323.0}]}, {"quantity": "the lowest temperature at which the precursor by itself goes on depositing if its carbon can also become graphite with no barrier, in K", "methods_and_checks": ["Our own mean-field simulations of thermal ALD on one face of the film, every 25 °C from 50 to 650 °C, with rate constants from plane-wave DFT: rev-vdW-DF2's structures and vibrations, and each functional's single points. Doses are 10 Pa of the precursor for 2 s and 100 Pa of each co-reactant for 10 s. optB88-vdW is close kin to rev-vdW-DF2, and RPBE has no dispersion, which can give a molecule a false barrier to landing. The model has only the film's own surface and buries free carbon only where a quantity says so, so it can miss the decomposition that ends a real window. It assumes that by-products never return, so that an uphill cycle can run, that a dose of Si or B limits itself, and that just one layer of a compound film can react in a cycle, and mixes freely. It also assumes that H and a co-reactant's own species don't crowd the precursor's, though in DFT's layers they do. Many windows rest on that, so a note gives rev-vdW-DF2's value with shared crowding where it differs. Each cycle has its own list of steps, whose choice can change a carbon-bearing precursor's growth hundreds of times, and decide whether there is any. A full layer can jam, since a step's products need their whole size in it, which can give a false lack of growth. Growth can be very sensitive to those sizes: making one residue 7% smaller cut one cycle's a hundredfold, and giving fragments that differ only in H their own sizes, in place of one, moved some onsets by over 200 K, in several functionals alike. Growth counts as the film's where it's near its composition, the precursor doesn't go on depositing with its residues, and no one foreign solid stays favoured, with over one atom a nm² of its foreign elements on the face, through all the doses (in unlimited growth, the precursor's) of the last cycle, or of most of the last ones where they swing. One usually is after some dose, so a real film may be impure. Growth doesn't count as self-limited where a longer dose of the precursor, or of a co-reactant with Al or Zn, was found to raise the deposit steeply, to several layers. All four functionals put every checked deposition from a halide, a carbonyl or RuO4 too far uphill, by about half of its enthalpy's mean size, so a lack of growth, or etching, may be false even where they agree. This model missed our pass mark against published processes (70% of each outcome right, and temperatures within 50 K, better than guessing their median and 75% in order). So did an earlier version, whose cases guided its changes. It ran at its own doses, on flat faces, and is fitted to no case, but wasn't built blind to any. Growth counted, self-limited or not, at any temperature that the paper tried, unless one foreign solid stayed favoured. The figures are rev-vdW-DF2's. Its new cases are too few for a pass. Of 6 processes that grew the metal, it grew it in 3, but all of those are just old cases with one more dose. In 6 that grew an oxide or a nitride, it grew no metal, but nothing else either. For 7 precursors, its temperatures of decomposition were a mean 219 K from the published ones (42% of the absolute temperature; +162 K with its sign), or 120 K (23%; +40 K) if their carbon can become graphite, against 85 K for guessing their median. Many of the published ones are only upper bounds, and one is disputed. On the old cases, which are no test of the changes, it grew the metal in 19 of the 24 that did (RPBE in 4, and rev-vdW-DF2 in 2 if every adsorbate crowds every other), and wrongly in 3 of the 11 that didn't. It was off by 78 K (16%; +58 K) in 18 lowest reported temperatures of growth, against 47 K for guessing, and by 267 K (50%; +255 K) in 8 of decomposition, or 126 K (24%; +37 K) with graphite, against 86 K. Temperatures outside 50 to 650 °C count as those ends, and without graphite 9 of the 15 precursors didn't decompose below 650 °C. Most of the processes that grew the metal burn the ligands of Ru, Rh or Ir, and none confirms the model's growth from a chloride, or of a silicide or an aluminide. The model also missed our pass mark on published processes for Co, Cu, Ni, Pt, W and four nitrides, with no silicide or aluminide among them. They were listed beforehand, but the model was then changed after runs on closely related cycles, and a few weren't calculated. In rev-vdW-DF2 it grew the metal in 13 of 15 that did (7 if every adsorbate crowds every other, and 4 in RPBE), though two of those were only a Cu precursor's own decomposition. The count stayed at 13 until more of nitrogen's steps were added, which made it 14, but that came after these results had been seen, so the gain is no test. It grew the metal in just 2 of 12 more that had been set aside as poorer tests. It grew a conducting nitride in 2 of 10 that did, and only from 450 °C. Of 28 that gave an oxide, another nitride or nothing, it wrongly grew the conductor in 11 (4 with that crowding), and nothing in 14. With O₂ or O₃ as the only co-reactant, all 12 processes of Co, Cu, Ni and W really gave oxides, but it gave the metal in 7. It was off by a mean 122 K (23% of the absolute temperature; +89 K with its sign) in 11 lowest reported temperatures of growth, most of all on the nitrides, against 79 K for guessing their median. In 11 temperatures of decomposition, many only bounds and none on Cu or Ni, it was off by 264 K (51%; +264 K), or 135 K (26%; +84 K) with graphite, against 66 K. Those figures count as 650 °C the 2 that didn't grow below that, and the 7 that didn't decompose (1 with graphite)."], "members": [{"member": "Co(CH2CHCH2)(CO)3", "note": "No temperature can be given in RPBE. With shared crowding, 548 K. Any metal from the precursor by itself grows at this compound face's rates, though it would soon cover the face, so such growth may be false. The precursor's carbon has no sink in the model's main runs, so any that stays shuts the face, and limits the growth by assumption. A lack of deposition by the precursor alone, or a window's upper end, is therefore no sign that it's stable. In the other limit, if its carbon can also become graphite with no barrier, which may be too easy, the precursor alone first goes on depositing at 250 °C in rev-vdW-DF2. Only bare C atoms and chains become graphite, so any other fragments can jam the face, and delay that by over 100 K.", "rev-vdW-DF2": 523.0, "r²SCAN+rVV10": 498.0, "optB88-vdW": 573.0}, {"member": "Co(CO)3(NO)", "note": "No temperature can be given in rev-vdW-DF2, r²SCAN+rVV10, optB88-vdW and RPBE. The precursor's carbon has no sink in the model's main runs, so any that stays shuts the face, and limits the growth by assumption. A lack of deposition by the precursor alone, or a window's upper end, is therefore no sign that it's stable. In the other limit, if its carbon can also become graphite with no barrier, which may be too easy, the precursor alone still stops up to 650 °C in rev-vdW-DF2. Other residues, or fragments that don't reach bare C, can still shut the face, so that is no sign of stability either. Near or below the simulated amounts of N* and O*, DFT's layers rebuild the face or react, so their saturation is unsure, and a real face may go on reacting."}, {"member": "Co(EtCp)2", "note": "No temperature can be given in RPBE. With shared crowding, none. Any metal from the precursor by itself grows at this compound face's rates, though it would soon cover the face, so such growth may be false. The precursor's carbon has no sink in the model's main runs, so any that stays shuts the face, and limits the growth by assumption. A lack of deposition by the precursor alone, or a window's upper end, is therefore no sign that it's stable. Only bare C atoms and chains become graphite, so any other fragments can jam the face, and delay that by over 100 K.", "optB88-vdW": 573.0}, {"member": "Co(Me-amd)2", "note": "With shared crowding, 573 K. Any metal from the precursor by itself grows at this compound face's rates, though it would soon cover the face, so such growth may be false. As the precursor lands, a ligand already lets go of much of its hold on the metal, so its binding includes that, and its first barriers aren't those of the whole molecule. Whether a search finds such a form is partly chance, and can make similar precursors' binding differ by over 2 eV. The precursor's carbon has no sink in the model's main runs, so any that stays shuts the face, and limits the growth by assumption. A lack of deposition by the precursor alone, or a window's upper end, is therefore no sign that it's stable. In the other limit, if its carbon can also become graphite with no barrier, which may be too easy, the precursor alone first goes on depositing at 250 °C in rev-vdW-DF2. Only bare C atoms and chains become graphite, so any other fragments can jam the face, and delay that by over 100 K. Each functional takes free Co(Me-amd)2 at its own lowest spin, with 1 unpaired electron in rev-vdW-DF2, but 3 in r²SCAN+rVV10. On the face they all began from rev-vdW-DF2's spin, so one that favours another may bind it too weakly, by up to several tenths of an eV.", "rev-vdW-DF2": 523.0, "r²SCAN+rVV10": 448.0, "optB88-vdW": 548.0, "RPBE": 748.0}, {"member": "Co(acac)2", "note": "No temperature can be given in rev-vdW-DF2, r²SCAN+rVV10, optB88-vdW and RPBE. With shared crowding, 798 K. Any metal from the precursor by itself grows at this compound face's rates, though it would soon cover the face, so such growth may be false. The precursor's carbon has no sink in the model's main runs, so any that stays shuts the face, and limits the growth by assumption. A lack of deposition by the precursor alone, or a window's upper end, is therefore no sign that it's stable. In the other limit, if its carbon can also become graphite with no barrier, which may be too easy, the precursor alone still stops up to 650 °C in rev-vdW-DF2. Other residues, or fragments that don't reach bare C, can still shut the face, so that is no sign of stability either. Each functional takes free Co(acac)2 at its own lowest spin, with 1 unpaired electron in rev-vdW-DF2, but 3 in r²SCAN+rVV10. On the face they all began from rev-vdW-DF2's spin, so one that favours another may bind it too weakly, by up to several tenths of an eV. Near or below the simulated amounts of O*, DFT's layers rebuild the face or react, so their saturation is unsure, and a real face may go on reacting."}, {"member": "Co(acac)3", "note": "No temperature can be given in rev-vdW-DF2, r²SCAN+rVV10, optB88-vdW and RPBE. Any metal from the precursor by itself grows at this compound face's rates, though it would soon cover the face, so such growth may be false. The precursor's carbon has no sink in the model's main runs, so any that stays shuts the face, and limits the growth by assumption. A lack of deposition by the precursor alone, or a window's upper end, is therefore no sign that it's stable. In the other limit, if its carbon can also become graphite with no barrier, which may be too easy, the precursor alone still stops up to 650 °C in rev-vdW-DF2. Other residues, or fragments that don't reach bare C, can still shut the face, so that is no sign of stability either."}, {"member": "Co(iPr-amd)2", "note": "No temperature can be given in RPBE. Any metal from the precursor by itself grows at this compound face's rates, though it would soon cover the face, so such growth may be false. As the precursor lands, a ligand already lets go of much of its hold on the metal, so its binding includes that, and its first barriers aren't those of the whole molecule. Whether a search finds such a form is partly chance, and can make similar precursors' binding differ by over 2 eV. The precursor's carbon has no sink in the model's main runs, so any that stays shuts the face, and limits the growth by assumption. A lack of deposition by the precursor alone, or a window's upper end, is therefore no sign that it's stable. In the other limit, if its carbon can also become graphite with no barrier, which may be too easy, the precursor alone first goes on depositing at 250 °C in rev-vdW-DF2. Only bare C atoms and chains become graphite, so any other fragments can jam the face, and delay that by over 100 K. Each functional takes free Co(iPr-amd)2 at its own lowest spin, with 1 unpaired electron in rev-vdW-DF2, but 3 in r²SCAN+rVV10 and 3 in RPBE. On the face they all began from rev-vdW-DF2's spin, so one that favours another may bind it too weakly, by up to several tenths of an eV. Near or below the simulated amounts of N*, DFT's layers rebuild the face or react, so their saturation is unsure, and a real face may go on reacting.", "rev-vdW-DF2": 523.0, "optB88-vdW": 548.0}, {"member": "Co(iPr-dad)2", "note": "No temperature can be given in rev-vdW-DF2, r²SCAN+rVV10 and RPBE. Any metal from the precursor by itself grows at this compound face's rates, though it would soon cover the face, so such growth may be false. The precursor's carbon has no sink in the model's main runs, so any that stays shuts the face, and limits the growth by assumption. A lack of deposition by the precursor alone, or a window's upper end, is therefore no sign that it's stable. In the other limit, if its carbon can also become graphite with no barrier, which may be too easy, the precursor alone still stops up to 650 °C in rev-vdW-DF2. Other residues, or fragments that don't reach bare C, can still shut the face, so that is no sign of stability either.", "optB88-vdW": 873.0}, {"member": "Co(tmeda)Cl2", "note": "Any metal from the precursor by itself grows at this compound face's rates, though it would soon cover the face, so such growth may be false. As the precursor lands, a ligand already lets go of much of its hold on the metal, so its binding includes that, and its first barriers aren't those of the whole molecule. Whether a search finds such a form is partly chance, and can make similar precursors' binding differ by over 2 eV. The precursor's carbon has no sink in the model's main runs, so any that stays shuts the face, and limits the growth by assumption. A lack of deposition by the precursor alone, or a window's upper end, is therefore no sign that it's stable. In the other limit, if its carbon can also become graphite with no barrier, which may be too easy, the precursor alone first goes on depositing at 450 °C in rev-vdW-DF2. Only bare C atoms and chains become graphite, so any other fragments can jam the face, and delay that by over 100 K. Near or below the simulated amounts of Cl*, DFT's layers rebuild the face or react, so their saturation is unsure, and a real face may go on reacting.", "r²SCAN+rVV10": 748.0, "optB88-vdW": 773.0, "RPBE": 798.0}, {"member": "Co2(CO)8", "note": "Any metal from the precursor by itself grows at this compound face's rates, though it would soon cover the face, so such growth may be false. The precursor's carbon has no sink in the model's main runs, so any that stays shuts the face, and limits the growth by assumption. A lack of deposition by the precursor alone, or a window's upper end, is therefore no sign that it's stable. Only bare C atoms and chains become graphite, so any other fragments can jam the face, and delay that by over 100 K.", "rev-vdW-DF2": 548.0, "r²SCAN+rVV10": 473.0, "optB88-vdW": 548.0, "RPBE": 548.0}, {"member": "CoCp(CO)2", "note": "No temperature can be given in RPBE. With shared crowding, 673 K. Any metal from the precursor by itself grows at this compound face's rates, though it would soon cover the face, so such growth may be false. The precursor's carbon has no sink in the model's main runs, so any that stays shuts the face, and limits the growth by assumption. A lack of deposition by the precursor alone, or a window's upper end, is therefore no sign that it's stable. In the other limit, if its carbon can also become graphite with no barrier, which may be too easy, the precursor alone first goes on depositing at 375 °C in rev-vdW-DF2. Only bare C atoms and chains become graphite, so any other fragments can jam the face, and delay that by over 100 K.", "rev-vdW-DF2": 648.0}]}, {"quantity": "the width of the film's window of self-limited growth up to 400 °C, in K (25 for each temperature in it)", "methods_and_checks": ["Our own mean-field simulations of thermal ALD on one face of the film, every 25 °C from 50 to 650 °C, with rate constants from plane-wave DFT: rev-vdW-DF2's structures and vibrations, and each functional's single points. Doses are 10 Pa of the precursor for 2 s and 100 Pa of each co-reactant for 10 s. optB88-vdW is close kin to rev-vdW-DF2, and RPBE has no dispersion, which can give a molecule a false barrier to landing. The model has only the film's own surface and buries free carbon only where a quantity says so, so it can miss the decomposition that ends a real window. It assumes that by-products never return, so that an uphill cycle can run, that a dose of Si or B limits itself, and that just one layer of a compound film can react in a cycle, and mixes freely. It also assumes that H and a co-reactant's own species don't crowd the precursor's, though in DFT's layers they do. Many windows rest on that, so a note gives rev-vdW-DF2's value with shared crowding where it differs. Each cycle has its own list of steps, whose choice can change a carbon-bearing precursor's growth hundreds of times, and decide whether there is any. A full layer can jam, since a step's products need their whole size in it, which can give a false lack of growth. Growth can be very sensitive to those sizes: making one residue 7% smaller cut one cycle's a hundredfold, and giving fragments that differ only in H their own sizes, in place of one, moved some onsets by over 200 K, in several functionals alike. Growth counts as the film's where it's near its composition, the precursor doesn't go on depositing with its residues, and no one foreign solid stays favoured, with over one atom a nm² of its foreign elements on the face, through all the doses (in unlimited growth, the precursor's) of the last cycle, or of most of the last ones where they swing. One usually is after some dose, so a real film may be impure. Growth doesn't count as self-limited where a longer dose of the precursor, or of a co-reactant with Al or Zn, was found to raise the deposit steeply, to several layers. All four functionals put every checked deposition from a halide, a carbonyl or RuO4 too far uphill, by about half of its enthalpy's mean size, so a lack of growth, or etching, may be false even where they agree. This model missed our pass mark against published processes (70% of each outcome right, and temperatures within 50 K, better than guessing their median and 75% in order). So did an earlier version, whose cases guided its changes. It ran at its own doses, on flat faces, and is fitted to no case, but wasn't built blind to any. Growth counted, self-limited or not, at any temperature that the paper tried, unless one foreign solid stayed favoured. The figures are rev-vdW-DF2's. Its new cases are too few for a pass. Of 6 processes that grew the metal, it grew it in 3, but all of those are just old cases with one more dose. In 6 that grew an oxide or a nitride, it grew no metal, but nothing else either. For 7 precursors, its temperatures of decomposition were a mean 219 K from the published ones (42% of the absolute temperature; +162 K with its sign), or 120 K (23%; +40 K) if their carbon can become graphite, against 85 K for guessing their median. Many of the published ones are only upper bounds, and one is disputed. On the old cases, which are no test of the changes, it grew the metal in 19 of the 24 that did (RPBE in 4, and rev-vdW-DF2 in 2 if every adsorbate crowds every other), and wrongly in 3 of the 11 that didn't. It was off by 78 K (16%; +58 K) in 18 lowest reported temperatures of growth, against 47 K for guessing, and by 267 K (50%; +255 K) in 8 of decomposition, or 126 K (24%; +37 K) with graphite, against 86 K. Temperatures outside 50 to 650 °C count as those ends, and without graphite 9 of the 15 precursors didn't decompose below 650 °C. Most of the processes that grew the metal burn the ligands of Ru, Rh or Ir, and none confirms the model's growth from a chloride, or of a silicide or an aluminide. The model also missed our pass mark on published processes for Co, Cu, Ni, Pt, W and four nitrides, with no silicide or aluminide among them. They were listed beforehand, but the model was then changed after runs on closely related cycles, and a few weren't calculated. In rev-vdW-DF2 it grew the metal in 13 of 15 that did (7 if every adsorbate crowds every other, and 4 in RPBE), though two of those were only a Cu precursor's own decomposition. The count stayed at 13 until more of nitrogen's steps were added, which made it 14, but that came after these results had been seen, so the gain is no test. It grew the metal in just 2 of 12 more that had been set aside as poorer tests. It grew a conducting nitride in 2 of 10 that did, and only from 450 °C. Of 28 that gave an oxide, another nitride or nothing, it wrongly grew the conductor in 11 (4 with that crowding), and nothing in 14. With O₂ or O₃ as the only co-reactant, all 12 processes of Co, Cu, Ni and W really gave oxides, but it gave the metal in 7. It was off by a mean 122 K (23% of the absolute temperature; +89 K with its sign) in 11 lowest reported temperatures of growth, most of all on the nitrides, against 79 K for guessing their median. In 11 temperatures of decomposition, many only bounds and none on Cu or Ni, it was off by 264 K (51%; +264 K), or 135 K (26%; +84 K) with graphite, against 66 K. Those figures count as 650 °C the 2 that didn't grow below that, and the 7 that didn't decompose (1 with graphite)."], "members": [{"member": "Co(CH2CHCH2)(CO)3", "note": "Any metal from the precursor by itself grows at this compound face's rates, though it would soon cover the face, so such growth may be false. The precursor's carbon has no sink in the model's main runs, so any that stays shuts the face, and limits the growth by assumption. A lack of deposition by the precursor alone, or a window's upper end, is therefore no sign that it's stable. In the other limit, if its carbon can also become graphite with no barrier, which may be too easy, the precursor alone first goes on depositing at 250 °C in rev-vdW-DF2. Only bare C atoms and chains become graphite, so any other fragments can jam the face, and delay that by over 100 K. In rev-vdW-DF2 at 400 °C a dose converts or removes nearly all of the main solid in the one layer within reach, so with a deeper reach it might go on.", "rev-vdW-DF2": 0.0, "r²SCAN+rVV10": 0.0, "optB88-vdW": 0.0, "RPBE": 0.0}, {"member": "Co(CO)3(NO)", "note": "The precursor's carbon has no sink in the model's main runs, so any that stays shuts the face, and limits the growth by assumption. A lack of deposition by the precursor alone, or a window's upper end, is therefore no sign that it's stable. In the other limit, if its carbon can also become graphite with no barrier, which may be too easy, the precursor alone still stops up to 650 °C in rev-vdW-DF2. Other residues, or fragments that don't reach bare C, can still shut the face, so that is no sign of stability either. Near or below the simulated amounts of N* and O*, DFT's layers rebuild the face or react, so their saturation is unsure, and a real face may go on reacting.", "rev-vdW-DF2": 0.0, "r²SCAN+rVV10": 0.0, "optB88-vdW": 0.0, "RPBE": 0.0}, {"member": "Co(EtCp)2", "note": "Any metal from the precursor by itself grows at this compound face's rates, though it would soon cover the face, so such growth may be false. The precursor's carbon has no sink in the model's main runs, so any that stays shuts the face, and limits the growth by assumption. A lack of deposition by the precursor alone, or a window's upper end, is therefore no sign that it's stable. Only bare C atoms and chains become graphite, so any other fragments can jam the face, and delay that by over 100 K.", "rev-vdW-DF2": 0.0, "r²SCAN+rVV10": 0.0, "optB88-vdW": 0.0, "RPBE": 0.0}, {"member": "Co(Me-amd)2", "note": "With shared crowding, 0 K. At 300 °C rev-vdW-DF2 favours solid C after Co(Me-amd)2, by 1.13 eV an atom. The model keeps such atoms on top, for another dose to remove, so a real film may be less pure, or that solid. Any metal from the precursor by itself grows at this compound face's rates, though it would soon cover the face, so such growth may be false. As the precursor lands, a ligand already lets go of much of its hold on the metal, so its binding includes that, and its first barriers aren't those of the whole molecule. Whether a search finds such a form is partly chance, and can make similar precursors' binding differ by over 2 eV. The precursor's carbon has no sink in the model's main runs, so any that stays shuts the face, and limits the growth by assumption. A lack of deposition by the precursor alone, or a window's upper end, is therefore no sign that it's stable. In the other limit, if its carbon can also become graphite with no barrier, which may be too easy, the precursor alone first goes on depositing at 250 °C in rev-vdW-DF2. Only bare C atoms and chains become graphite, so any other fragments can jam the face, and delay that by over 100 K. Each functional takes free Co(Me-amd)2 at its own lowest spin, with 1 unpaired electron in rev-vdW-DF2, but 3 in r²SCAN+rVV10. On the face they all began from rev-vdW-DF2's spin, so one that favours another may bind it too weakly, by up to several tenths of an eV. In rev-vdW-DF2 at 125 to 400 °C a dose converts or removes nearly all of the main solid in the one layer within reach, so with a deeper reach it might go on.", "rev-vdW-DF2": 50.0, "RPBE": 100.0}, {"member": "Co(acac)2", "note": "Any metal from the precursor by itself grows at this compound face's rates, though it would soon cover the face, so such growth may be false. The precursor's carbon has no sink in the model's main runs, so any that stays shuts the face, and limits the growth by assumption. A lack of deposition by the precursor alone, or a window's upper end, is therefore no sign that it's stable. In the other limit, if its carbon can also become graphite with no barrier, which may be too easy, the precursor alone still stops up to 650 °C in rev-vdW-DF2. Other residues, or fragments that don't reach bare C, can still shut the face, so that is no sign of stability either. Each functional takes free Co(acac)2 at its own lowest spin, with 1 unpaired electron in rev-vdW-DF2, but 3 in r²SCAN+rVV10. On the face they all began from rev-vdW-DF2's spin, so one that favours another may bind it too weakly, by up to several tenths of an eV. Near or below the simulated amounts of O*, DFT's layers rebuild the face or react, so their saturation is unsure, and a real face may go on reacting.", "rev-vdW-DF2": 0.0, "r²SCAN+rVV10": 0.0, "optB88-vdW": 0.0, "RPBE": 0.0}, {"member": "Co(acac)3", "note": "Any metal from the precursor by itself grows at this compound face's rates, though it would soon cover the face, so such growth may be false. The precursor's carbon has no sink in the model's main runs, so any that stays shuts the face, and limits the growth by assumption. A lack of deposition by the precursor alone, or a window's upper end, is therefore no sign that it's stable. In the other limit, if its carbon can also become graphite with no barrier, which may be too easy, the precursor alone still stops up to 650 °C in rev-vdW-DF2. Other residues, or fragments that don't reach bare C, can still shut the face, so that is no sign of stability either.", "rev-vdW-DF2": 0.0, "r²SCAN+rVV10": 0.0, "optB88-vdW": 0.0, "RPBE": 0.0}, {"member": "Co(iPr-amd)2", "note": "Any metal from the precursor by itself grows at this compound face's rates, though it would soon cover the face, so such growth may be false. As the precursor lands, a ligand already lets go of much of its hold on the metal, so its binding includes that, and its first barriers aren't those of the whole molecule. Whether a search finds such a form is partly chance, and can make similar precursors' binding differ by over 2 eV. The precursor's carbon has no sink in the model's main runs, so any that stays shuts the face, and limits the growth by assumption. A lack of deposition by the precursor alone, or a window's upper end, is therefore no sign that it's stable. In the other limit, if its carbon can also become graphite with no barrier, which may be too easy, the precursor alone first goes on depositing at 250 °C in rev-vdW-DF2. Only bare C atoms and chains become graphite, so any other fragments can jam the face, and delay that by over 100 K. Each functional takes free Co(iPr-amd)2 at its own lowest spin, with 1 unpaired electron in rev-vdW-DF2, but 3 in r²SCAN+rVV10 and 3 in RPBE. On the face they all began from rev-vdW-DF2's spin, so one that favours another may bind it too weakly, by up to several tenths of an eV. Only thresholds tell the two apart, so it may still rise in step with the dose. Near or below the simulated amounts of N*, DFT's layers rebuild the face or react, so their saturation is unsure, and a real face may go on reacting.", "rev-vdW-DF2": 0.0, "r²SCAN+rVV10": 0.0, "optB88-vdW": 0.0, "RPBE": 0.0}, {"member": "Co(iPr-dad)2", "note": "Any metal from the precursor by itself grows at this compound face's rates, though it would soon cover the face, so such growth may be false. The precursor's carbon has no sink in the model's main runs, so any that stays shuts the face, and limits the growth by assumption. A lack of deposition by the precursor alone, or a window's upper end, is therefore no sign that it's stable. In the other limit, if its carbon can also become graphite with no barrier, which may be too easy, the precursor alone still stops up to 650 °C in rev-vdW-DF2. Other residues, or fragments that don't reach bare C, can still shut the face, so that is no sign of stability either.", "rev-vdW-DF2": 0.0, "r²SCAN+rVV10": 0.0, "optB88-vdW": 0.0, "RPBE": 0.0}, {"member": "Co(tmeda)Cl2", "note": "With shared crowding, 150 K. Any metal from the precursor by itself grows at this compound face's rates, though it would soon cover the face, so such growth may be false. As the precursor lands, a ligand already lets go of much of its hold on the metal, so its binding includes that, and its first barriers aren't those of the whole molecule. Whether a search finds such a form is partly chance, and can make similar precursors' binding differ by over 2 eV. The precursor's carbon has no sink in the model's main runs, so any that stays shuts the face, and limits the growth by assumption. A lack of deposition by the precursor alone, or a window's upper end, is therefore no sign that it's stable. In the other limit, if its carbon can also become graphite with no barrier, which may be too easy, the precursor alone first goes on depositing at 450 °C in rev-vdW-DF2. Only bare C atoms and chains become graphite, so any other fragments can jam the face, and delay that by over 100 K. In rev-vdW-DF2 at 150 to 400 °C a dose converts or removes nearly all of the main solid in the one layer within reach, so with a deeper reach it might go on. Near or below the simulated amounts of Cl*, DFT's layers rebuild the face or react, so their saturation is unsure, and a real face may go on reacting."}, {"member": "Co2(CO)8", "note": "Any metal from the precursor by itself grows at this compound face's rates, though it would soon cover the face, so such growth may be false. The precursor's carbon has no sink in the model's main runs, so any that stays shuts the face, and limits the growth by assumption. A lack of deposition by the precursor alone, or a window's upper end, is therefore no sign that it's stable. Only bare C atoms and chains become graphite, so any other fragments can jam the face, and delay that by over 100 K. In rev-vdW-DF2 at 375 °C a dose converts or removes nearly all of the main solid in the one layer within reach, so with a deeper reach it might go on.", "rev-vdW-DF2": 0.0, "r²SCAN+rVV10": 0.0, "optB88-vdW": 0.0}, {"member": "CoCl2", "note": "At 200 °C rev-vdW-DF2 favours solid CoCl2 after CoCl2, by 0.10 eV an atom. The model keeps such atoms on top, for another dose to remove, so a real film may be less pure, or that solid. For this halide the functionals may err downhill. rev-vdW-DF2's enthalpy of 1/2 [CoCl2]2(g) → Co(s) + Cl2(g) at 25 °C is 0.99 eV, 40% under ωB97M-V's 1.66 (which uses the metal's measured sublimation), and optB88-vdW's is near it. So their growth, above all by the precursor alone, may be false or begin too cold. Any metal from the precursor by itself grows at this compound face's rates, though it would soon cover the face, so such growth may be false. The model doesn't let it, so any growth there may be false. Growth counts as self-limited at 400 to 450 and 650 °C in r²SCAN+rVV10, though it's unlimited at a lower temperature. Only thresholds tell the two apart, so it may still rise in step with the dose. At 100 °C in RPBE the cycles don't settle, but swing, and their mean is given. Such swings need the model's uniform layer, and may not be real. In rev-vdW-DF2 at 125 to 400 °C a dose converts or removes nearly all of the main solid in the one layer within reach, so with a deeper reach it might go on. Near or below the simulated amounts of Cl*, DFT's layers rebuild the face or react, so their saturation is unsure, and a real face may go on reacting.", "rev-vdW-DF2": 150.0, "optB88-vdW": 150.0, "RPBE": 200.0}, {"member": "CoCp(CO)2", "note": "Any metal from the precursor by itself grows at this compound face's rates, though it would soon cover the face, so such growth may be false. The precursor's carbon has no sink in the model's main runs, so any that stays shuts the face, and limits the growth by assumption. A lack of deposition by the precursor alone, or a window's upper end, is therefore no sign that it's stable. In the other limit, if its carbon can also become graphite with no barrier, which may be too easy, the precursor alone first goes on depositing at 375 °C in rev-vdW-DF2. Only bare C atoms and chains become graphite, so any other fragments can jam the face, and delay that by over 100 K.", "rev-vdW-DF2": 0.0, "r²SCAN+rVV10": 0.0, "optB88-vdW": 0.0, "RPBE": 0.0}, {"member": "CoH(PF3)4", "note": "Any metal from the precursor by itself grows at this compound face's rates, though it would soon cover the face, so such growth may be false. Growth counts as self-limited at 425 to 600 °C in optB88-vdW, though it's unlimited at a lower temperature. Only thresholds tell the two apart, so it may still rise in step with the dose.", "rev-vdW-DF2": 0.0, "r²SCAN+rVV10": 0.0, "optB88-vdW": 0.0, "RPBE": 0.0}]}]}